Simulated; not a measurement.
{"film": "amorphous In–Ga–Zn oxide (In:Ga:Zn = 10:1:1)", "defect": "an oxygen vacancy", "series": "Oxygen vacancies in amorphous In–Ga–Zn oxide (In:Ga:Zn = 10:1:1), from site to site", "method": "Plane-wave PAW DFT in our DFT code, at the one k-point (¼, ¼, ¼) and at the film's own fixed lattice. r²SCAN found the structures, with the middle of a smooth cutoff at 330 eV in the searches and then at 540 eV. HSE06, DD-PBE0 and HISS are single points at those structures, at 510 eV. DD-PBE0 has 1/ε∞ = 0.25 of exact exchange, by the film's calculated ε∞, and HISS is a double range-separated hybrid. An even number of electrons was relaxed without spin, and then tested for a lower magnetic state in r²SCAN, but in the hybrids only at saddles with a narrow gap. \"HSE06, relaxed\" is no single point, but has each structure converged again in HSE06. At each charge DFT relaxed starting structures about the site, and for a full shell that stayed there a learned potential proposed more. The lowest form at the site was taken, which needn't be the lowest in the cell. Where hops were searched, it then settled, step by step, into any lower minimum that it reaches with its electrons kept, either over less than 0.2 eV or, if that minimum is no hop away, by a way no higher than its lowest hop. Values are for the settled form unless they say otherwise. A vacancy lies at that O site of the perfect film which is left over when all O are matched to those by the least movement, so it can move while trapped electrons stay on some of the same metals. An ionised one often settles at another site, and its main level then includes that move. Annealing, which wasn't done, would let an ionised one find lower sites and the glass close up further about it, and so raise its levels. A hop moves an O or H by over 1.5 Å to another site, or changes what an H is bonded to. It keeps any trapped electrons at every minimum and saddle on its way, and in r²SCAN has a barrier back of at least 0.15 eV. Its barrier is r²SCAN's highest saddle over the start, with no zero-point energy or correction for images. Where it has several, those within 0.1 eV of that one were tested too, and some lower ones, as where its prefactor is large. Its rate adds the waiting time over any of them that lengthens the wait by a quarter or more in some method. An untested one may still be the slowest. A rate is along that one way, and counts no time in any minimum but the start. A hop's end may fall further. A single hop may be undone, so these aren't the activation energies of diffusion. Climbing-image nudged elastic bands (NEBs) ran towards the likeliest neighbouring minima. A saddle was sought at each hump, and any that converged was relaxed down both sides, until saddles, or NEBs with no hump, joined the two ends, or a few rounds had run. The lowest hops found are given, with each sort of end in turn. Rates are from harmonic transition-state theory with quantum modes and no thermal expansion, times Skodje and Truhlar's tunnelling factor for a parabolic barrier. A prefactor is one saddle's rate divided by exp(−barrier/kT), so it includes the zero-point energy, which the barrier leaves out. Every method's rate has r²SCAN's prefactor, in which any other mode within 15 cm⁻¹ of zero counts as 15. The modes are the whole cell's, at the lower cutoff. Structures and charges are r²SCAN's. In, Ga and Zn count as bonded to O within 2.65, 2.35 and 2.5 Å, and to H within 2.45, 2.2 and 2.25. A bond to O is broken or made if it passes that by 0.15 Å on both sides. Coordinates are in Å from the O, the vacant site, the H or the middle of two H.", "film's_making": "The film is modelled by 7 cubic, periodic and stoichiometric cells of 177 atoms, with no surface and no hydrogen of their own. A learned potential cooled each from a melt, at 30 K/ps from 1,900 to 700 K, at no pressure. Most compositions were cooled more slowly, but those like this one then tend to crystallise. 1 more of this film's cells was dropped for beginning to crystallise. r²SCAN relaxed the cells to zero pressure, though a cube keeps a shear stress of about 1 GPa, and aged them: it put a vacancy (neutral, and +2) or a proton at each O, or a hydride beside each metal atom, relaxed, undid that and relaxed again, and kept any form that was over 0.04 eV lower with no O–O or metal–metal bond. A wider search can still find lower ones. A sputtered or ALD film isn't made so, and its structure may differ.", "known_errors": "At 34 sites r²SCAN's search was repeated with twice the effort and another seed. Of their 50 lowest barriers, 37 stayed within 0.05 eV. The rest moved by a median of 24%, and three several-fold, mostly as the defect began in another form. At the full cutoff and with opposite finite differences, 12 hops' r²SCAN prefactors moved by 0.08 of a decade (root mean square; 20%), but the harmonic approximation itself wasn't tested. Converged again in cells eight times as large, in r²SCAN at the lower cutoff, 61 barriers moved by 0.10 eV (root mean square; 12% of their mean), and most where the defect rearranges the film widely. Nine more had saddles whose filled level lay over r²SCAN's conduction edge or within 0.3 eV of it, and at least four of those ionised. Even with their electrons kept at the defect, the nine fell by 25% on average (17% in HSE06 at those structures), and two by over 75%. At the same structures, 31 r²SCAN barriers differed in VASP by 0.05 eV (root mean square; 6%). Against the RPA at the same structures, 36 barriers of defects with H were on average 12% lower in r²SCAN, and 7 to 8% in HSE06 and DD-PBE0, while HISS's scattered by 12%. For 24 of bare vacancies, the root mean square difference was 5% in HSE06 and DD-PBE0, 10% in r²SCAN and 14% in HISS. ", "lab_check": "We found no measured barrier or rate that is known to be this defect's, so these values are unchecked. Models of films' anneals and transistors' drift that were built on like calculations have missed their tests against measurements.", "cell": {"atoms": "In60 Ga6 Zn6 O105", "side_Å": 13.24, "film's_density_g/cm³": 6.57}, "site": "cell 3, site 150 (In2Zn), an O that was chosen at random, apart from its cell's others, but its defect then led to a lower form of the cell, in which it needn't be a typical one", "charges": [{"charge": "+2", "start": {"vacant_O_site_in_the_perfect_film": {"its_metals_(and_how_many_O_each_has)": "Zn at 1.98 Å (5 O), In at 2.03 Å (5 O), In at 2.04 Å (5 O)", "Bader_charge_e": -1.24, "electron's_potential_energy_over_the_mean_at_O_eV": 0.58}}, "search": "14 relaxations at neighbouring places, 20 NEBs and 24 saddles", "hops": [{"hop": "the vacancy moves", "saddles_on_the_way": 1, "film's_change": {"furthest_move": "O by 1.94 Å", "move_over_0.5_Å": "2 O and 2 In", "bonds_broken": "4 In–O", "bonds_made": "3 In–O and 1 Zn–O"}, "saddle": {"its_unstable_mode_moves_most": "O", "moving_O's_metals": "Zn at 1.92 Å (5 O), In at 2.17 Å (6 O)", "atoms_within_3.5_Å_of_the_moving_O_xyz": "O 0.00 0.00 0.00; Zn 1.68 0.26 -0.89; In -0.24 1.81 1.19; In -2.16 0.78 -1.33; In -1.20 -2.29 -0.65; O 0.20 -2.72 0.84; O -1.37 0.41 2.49; In 1.34 -1.36 2.16; O -1.32 2.51 -0.55; O 1.60 2.52 -0.01; O 2.21 -1.77 -1.17; O -2.39 -1.99 1.07; O -2.19 -1.25 -2.24; Ga -2.95 -0.32 1.80", "imaginary_wavenumber_cm⁻¹": 159}, "end": {"metals_about_the_emptied_site": "In2Zn"}, "end_over_the_start_eV": {"r²SCAN": -0.58, "HSE06": -0.74, "DD-PBE0": -0.74, "HISS": -0.95, "HSE06, relaxed": -0.73}, "barrier_eV": {"r²SCAN": 0.45, "HSE06": 0.5, "DD-PBE0": 0.5, "HISS": 0.56, "HSE06, relaxed": 0.51}, "barrier's_range_across_methods": {"eV": 0.12, "percent_of_their_mean": 23}, "repeats": [{"method": "Exact exchange with RPA correlation in our DFT code, on r²SCAN's orbitals, with a screening cutoff of 200 eV and at the same k-point and structures. The program warns of so coarse a mesh, but in one InGaZnO₄ cell a 2×2×2 one moved a level and two barriers by under 0.01 eV (about 1% of a barrier).", "barrier_eV": 0.49}], "zero-point_change_eV": -0.02, "rates": {"100 °C": {"prefactor_THz": 33.0, "log10_of_the_rate_per_second": {"r²SCAN": 7.5, "HSE06": 6.7, "DD-PBE0": 6.7, "HISS": 5.9, "HSE06, relaxed": 6.6}, "range_in_decades": 1.6}, "250 °C": {"prefactor_THz": 32.0, "log10_of_the_rate_per_second": {"r²SCAN": 9.2, "HSE06": 8.7, "DD-PBE0": 8.7, "HISS": 8.1, "HSE06, relaxed": 8.6}, "range_in_decades": 1.1}, "400 °C": {"prefactor_THz": 32.0, "log10_of_the_rate_per_second": {"r²SCAN": 10.2, "HSE06": 9.7, "DD-PBE0": 9.7, "HISS": 9.3, "HSE06, relaxed": 9.7}, "range_in_decades": 0.9}}}, {"hop": "the vacancy moves", "saddles_on_the_way": 1, "film's_change": {"furthest_move": "O by 2.65 Å", "move_over_0.5_Å": "6 O and 2 In", "bonds_broken": "5 In–O and 1 Ga–O", "bonds_made": "4 In–O and 2 Zn–O"}, "saddle": {"its_unstable_mode_moves_most": "O", "moving_O's_metals": "In at 2.03 Å (5 O), In at 2.11 Å (5 O)", "atoms_within_3.5_Å_of_the_moving_O_xyz": "O 0.00 0.00 0.00; In 0.35 1.89 -0.65; In 1.58 -1.36 0.29; Ga -2.60 -0.57 -0.27; O 0.41 -2.35 1.70; O 0.09 1.09 2.73; O 0.10 -0.48 -2.99; O -1.95 -2.19 -0.89; O 0.58 -2.86 -1.09; O -3.02 1.13 0.58; O -0.91 3.10 0.56; In 0.05 -0.91 3.18; In -1.75 1.97 2.09; O 1.79 2.73 0.90; Zn -0.64 -3.32 0.38; O 2.50 -0.56 2.25; O -0.83 2.41 -2.37", "imaginary_wavenumber_cm⁻¹": 64}, "end": {"metals_about_the_emptied_site": "In2Ga"}, "end_over_the_start_eV": {"r²SCAN": -0.13, "HSE06": -0.28, "DD-PBE0": -0.28, "HISS": -0.49, "HSE06, relaxed": -0.26}, "barrier_eV": {"r²SCAN": 0.59, "HSE06": 0.6, "DD-PBE0": 0.59, "HISS": 0.6, "HSE06, relaxed": 0.62}, "barrier's_range_across_methods": {"eV": 0.03, "percent_of_their_mean": 5}, "zero-point_change_eV": -0.01, "rates": {"100 °C": {"prefactor_THz": 2.2, "log10_of_the_rate_per_second": {"r²SCAN": 4.4, "HSE06": 4.3, "DD-PBE0": 4.3, "HISS": 4.2, "HSE06, relaxed": 4.0}, "range_in_decades": 0.4}, "250 °C": {"prefactor_THz": 2.1, "log10_of_the_rate_per_second": {"r²SCAN": 6.7, "HSE06": 6.6, "DD-PBE0": 6.6, "HISS": 6.5, "HSE06, relaxed": 6.4}, "range_in_decades": 0.3}, "400 °C": {"prefactor_THz": 2.1, "log10_of_the_rate_per_second": {"r²SCAN": 7.9, "HSE06": 7.9, "DD-PBE0": 7.9, "HISS": 7.8, "HSE06, relaxed": 7.7}, "range_in_decades": 0.2}}}, {"hop": "the vacancy moves", "saddles_on_the_way": 2, "at_the_highest": "a rearrangement on the way", "film's_change": {"furthest_move": "O by 2.10 Å", "move_over_0.5_Å": "6 O and 2 In", "bonds_broken": "7 In–O", "bonds_made": "4 In–O and 1 Zn–O"}, "saddle": {"its_unstable_mode_moves_most": "O", "moving_O's_metals": "In at 2.07 Å (5 O), In at 2.14 Å (6 O), In at 2.26 Å (6 O)", "atoms_within_3.5_Å_of_the_moving_O_xyz": "O 0.00 0.00 0.00; In -1.83 -0.06 -0.97; In 0.74 -0.06 2.01; In 1.39 1.62 -0.72; O 2.49 0.34 0.60; O 0.47 1.00 -2.57; In 0.16 -2.99 0.23; O -1.45 -0.44 2.61; O 0.93 -2.12 2.00; O -2.70 1.49 0.25; O -2.85 -1.34 0.41; Zn 0.19 -1.48 -3.09; O -1.71 -1.69 -2.54", "imaginary_wavenumber_cm⁻¹": 79}, "end": {"metals_about_the_emptied_site": "In4"}, "end_over_the_start_eV": {"r²SCAN": 0.04, "HSE06": 0.0, "DD-PBE0": 0.0, "HISS": -0.03, "HSE06, relaxed": -0.01}, "barrier_eV": {"r²SCAN": 0.65, "HSE06": 0.77, "DD-PBE0": 0.77, "HISS": 0.89, "HSE06, relaxed": 0.78}, "barrier's_range_across_methods": {"eV": 0.24, "percent_of_their_mean": 32}, "zero-point_change_eV": -0.06, "other_saddles_that_slow_it": [{"over_r²SCAN's_highest_eV": {"r²SCAN": -0.01, "HSE06": -0.05, "DD-PBE0": -0.05, "HISS": -0.09}, "imaginary_wavenumber_cm⁻¹": 63, "zero-point_change_eV": -0.04, "prefactor_THz": {"100 °C": 22.0, "250 °C": 20.0, "400 °C": 19.0}}], "rates": {"100 °C": {"prefactor_THz": 84.0, "log10_of_the_rate_per_second": {"r²SCAN": 4.6, "HSE06": 3.3, "DD-PBE0": 3.3, "HISS": 1.8, "HSE06, relaxed": 3.1}, "range_in_decades": 2.8}, "250 °C": {"prefactor_THz": 71.0, "log10_of_the_rate_per_second": {"r²SCAN": 7.0, "HSE06": 6.1, "DD-PBE0": 6.1, "HISS": 5.1, "HSE06, relaxed": 6.0}, "range_in_decades": 1.9}, "400 °C": {"prefactor_THz": 66.0, "log10_of_the_rate_per_second": {"r²SCAN": 8.4, "HSE06": 7.7, "DD-PBE0": 7.7, "HISS": 6.9, "HSE06, relaxed": 7.6}, "range_in_decades": 1.5}}, "notes": ["Its rates count the other saddle given too, while the barrier and the prefactor beside them are those of r²SCAN's highest alone. A height over it is from single points at both saddles, as the search left them, with spin tested only at a narrow gap. Relaxed HSE06 takes HSE06's."]}]}, {"charge": "0", "start": {"vacant_O_site_in_the_perfect_film": {"its_metals_(and_how_many_O_each_has)": "Zn at 1.98 Å (5 O), In at 2.03 Å (5 O), In at 2.04 Å (5 O)", "Bader_charge_e": -1.24, "electron's_potential_energy_over_the_mean_at_O_eV": 0.58}, "trapped_electrons": {"of_the_highest_filled_level": "In with 4 O has 20% (and gains 0.60 e), In with 5 O has 12% (and gains 0.37 e)", "closest_of_those_metals": "In–In at 3.15 Å, against 3.60 in the perfect film"}}, "search": "15 relaxations at neighbouring places, 8 NEBs and 7 saddles", "ionising": "It can give electrons to the conduction band. In r²SCAN the lowest such way found has its top 0.03 eV over the start. That is only an upper bound, and has no rate, since the band lies well over its true edge at this k-point.", "hops": "None with a converged saddle and its electrons trapped all the way was found within about 3.5 eV, which doesn't show that there is none."}], "note_on_the_runs": "A run of rough relaxations has up to four, with the time of all and the steps of the longest.", "run_times": ["rough r²SCAN relaxations of a search, in our DFT code, 19 runs (176 atoms): 90 to 617 s each on 8 vCPUs (AMD EPYC, Intel Xeon).", "rough r²SCAN bands, with their saddles and descents, in our DFT code, 101 runs (176 atoms): 120 to 2,372 s each on 8 vCPUs (AMD EPYC, Intel Xeon).", "rough r²SCAN relaxations of a search, in our DFT code, 8 runs (176 atoms): 450 to 779 s each on 4 vCPUs (AMD EPYC, Intel Xeon).", "r²SCAN saddle search and single point, in our DFT code, 4 runs (176 atoms): 702 to 1,505 s each on 8 vCPUs (Intel Xeon).", "single points in HSE06, DD-PBE0, HISS, with the search for lower states, in our DFT code, 6 runs (176 atoms): 42 to 63 s each on one H100.", "HSE06 saddle search and single point, in our DFT code, 3 runs (176 atoms): 32 to 40 s each on one H100.", "r²SCAN relaxation and single point, in our DFT code, 3 runs (176 atoms): 173 to 307 s each on 8 vCPUs (AMD EPYC, Intel Xeon).", "HSE06 relaxation and single point, in our DFT code, 3 runs (176 atoms): 24 to 25 s each on one H100.", "the whole cell's rough r²SCAN force constants, by finite differences, in our DFT code, 5 runs (176 atoms): 219 to 293 s each on one H100.", "single point with r²SCAN, then the RPA, in our DFT code, 2 runs (176 atoms): 337 to 340 s each on one H100.", "single points in r²SCAN, HSE06, DD-PBE0, HISS, with the search for lower states, in our DFT code, 2 runs (176 atoms): 45 to 61 s each on one H100."]}